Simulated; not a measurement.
{"formula": "MgCu4As2", "space_group": "P4_2/mnm", "property": "plasma frequency and Fermi velocity", "method": {"name": "r²SCAN", "program": "The DFT code and BoltzTraP2 26.3.1", "known_error": "In our tests on 28 metals, its plasma frequencies missed the measured ones by 13% in the median and were mostly too high, most of all in the magnets Fe and FeSn, at 1.7 and 2.6 times the measured."}, "notes": ["BoltzTraP2 interpolated the bands from 660 irreducible k-points. The sums over the Fermi surface are at 300 K, without spin–orbit coupling. The plasma frequency is Drude's, unscreened. All electrons are taken to have one mean free path λ, which isn't calculated. Correlations that make electrons heavier are left out."], "structure": {"cell": {"a": 7.307, "c": 3.88}, "sites": [["Mg", "2a", 0, 0, 0], ["Cu", "8i", 0.1562, 0.586, 0], ["As", "4f", 0.2816, 0.2816, 0]], "relaxed_in": "r²SCAN", "starting_structure": "a guess, made by putting other elements into a known structure and scaling its cell"}, "values": {"plasma_frequency_eV": 3.2, "rms_fermi_velocity_1e5_m_per_s": 6.02, "resistivity_times_mean_free_path_1e-16_ohm_m2": 30.3, "lowest_plasma_frequency_eV": 2.56, "highest_plasma_frequency_eV": 4.2, "resistivity_times_mean_free_path_along_best_axis_1e-16_ohm_m2": 17.8, "resistivity_times_mean_free_path_along_worst_axis_1e-16_ohm_m2": 46.9}, "ground_state": {"method": "r²SCAN", "program": "dft", "energy_above_hull_meV_per_atom": 58, "magnetic_order": "none"}, "notes_on_the_results": {"notes": ["The plasma frequency is 2.56 eV in the ab plane and 4.20 along c, with a root mean square of 3.20. On their own k-mesh, these sums have 0.16 states per eV and atom at the Fermi level.", "The resistivity times λ is 46.9 × 10⁻¹⁶ Ω m² in the ab plane and 17.8 along c, with a harmonic mean of 30.3."]}, "run_times": {"this_property": ["r²SCAN single point with band energies (14 atoms, 216 k-points, bands at 48 k-points): 72 s on 4 vCPUs (Intel Xeon).", "r²SCAN single point with band energies, 6 runs (14 atoms, 216 k-points): from 8 s (bands at 110 k-points) to 56 s (bands at 320 k-points) on 16 vCPUs, summing to 3.0 min.", "BoltzTraP2, band interpolation and Boltzmann transport, 4 runs (14 atoms, 6 bands): from 5 s (48 irreducible k-points) to 9 s (660 irreducible k-points) on 4 vCPUs (Intel Xeon), summing to 27 s.", "Together these used 55 vCPU-minutes."]}}